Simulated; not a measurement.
{"series": "Pairs of N on a site of O with a defect on a site of Al in α-Al2O3, at the charge -1", "what_changes": "the partner", "about": "These values are gathered from the members' own records, and the series may have further members that aren't given here. A pair of members is compared in the methods that have both. The methods disagree on it if two put it in opposite orders, each by more than any stated margin, and it's otherwise too close to tell if one is within that margin. Signs are counted likewise. A percentage is null where the mean size is within the margin. Agreement between methods doesn't show that they're right.", "quantities": [{"quantity": "the relaxation volume with the Fermi level tied to the valence band's edge, in Å³", "methods_and_checks": ["Plane-wave PAW DFT, from supercells' stresses, with each method on its own lattice. Against measurements, and as a share of their mean size, HSE06 missed the volumes of 12 dopants in Si, Ge, GaAs and diamond by 20% on average, the pressure shifts of 16 levels in Si, Ge, GaAs and InP by 19%, and the traceless dipoles of 6 defects in Si and diamond by 26%, with every clear sign right. Most of those levels' shifts are largely the band's own. No other host was checked, and so no oxide or nitride."], "members": [{"member": "Ca on a site of Al", "HSE06": 15.0, "DD-r²SCAN": 14.9, "r²SCAN": 14.9}, {"member": "Ga on a site of Al", "HSE06": 6.1, "DD-r²SCAN": 5.9, "r²SCAN": 6.0}, {"member": "Hf on a site of Al", "HSE06": 14.5, "DD-r²SCAN": 14.5, "r²SCAN": 14.3}, {"member": "Mg on a site of Al", "HSE06": 7.1, "DD-r²SCAN": 6.9, "r²SCAN": 6.9}, {"member": "Y on a site of Al", "note": "In the search this pair lay above its separated parts at every Fermi level, so it isn't bound, and would last only while they can't move.", "HSE06": 16.5, "DD-r²SCAN": 16.4, "r²SCAN": 16.6}, {"member": "Zn on a site of Al", "HSE06": 7.9, "DD-r²SCAN": 7.7, "r²SCAN": 7.4}, {"member": "Zr on a site of Al", "HSE06": 15.0, "DD-r²SCAN": 15.1, "r²SCAN": 15.1}, {"member": "a vacancy of Al", "HSE06": 4.1, "DD-r²SCAN": 3.8, "r²SCAN": 3.8}], "agreement": {"margin": 0.7, "all methods": {"on_each_member's_sign": {"agree": 8, "disagree": 0}, "on_each_pair's_order": {"agree": 24, "disagree": 0, "too_close_to_tell": 4}}, "DD-r²SCAN against HSE06": {"on_each_member's_sign": {"agree": 8, "disagree": 0}, "on_each_pair's_order": {"agree": 25, "disagree": 0, "too_close_to_tell": 3}, "mean_difference": -0.125, "mean_absolute_difference_as_percent_of_the_mean_size": 1.4, "mean_absolute_difference_in_changes_between_members_as_percent_of_their_mean_size": 2.6}, "r²SCAN against HSE06": {"on_each_member's_sign": {"agree": 8, "disagree": 0}, "on_each_pair's_order": {"agree": 24, "disagree": 0, "too_close_to_tell": 4}, "mean_difference": -0.15, "mean_absolute_difference_as_percent_of_the_mean_size": 1.9, "mean_absolute_difference_in_changes_between_members_as_percent_of_their_mean_size": 4.1}}}]}